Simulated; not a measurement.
{"title": "Ordered monolayers of R–NH₂ (R = octyl) on bare AlN(10-10)", "method": "Plane-wave PAW DFT in VASP 6.6.1, at 0 K with no vibrations. rev-vdW-DF2 relaxed the structures, and r²SCAN+rVV10, optB88-vdW and BEEF-vdW are single points on those. The three vdW-DFs use VASP's recommended PAW datasets at 500 eV, and r²SCAN+rVV10 harder ones at 600 eV. The single points have real-space projectors, a dipole correction and on a metal a finer mesh of k-points than the relaxations. Smearing is Gaussian, of 0.15 eV on a metal and otherwise 0.03, and energies are extrapolated to none. At each density, rigid molecules with extended chains were packed from random starts, the learned potential PET-MAD-S with D3 relaxed and varied the best of those, and DFT relaxed the lowest few. The free molecule is the lowest of up to four conformers, with its chain extended. A second search on the potential began from the lowest arrangements of the heads and their protons that it had found with ethyl tails. Where a layer seemed to lie too high it had a further start, which was built from a like layer with another tail or on a like face, or came from a longer search on the potential.", "known_errors": "This kind of calculation missed our marks against measured monolayers, each of which was compared at its measured density, or else at the one with the lowest energy per molecule. For 33 layers the change of work function was off by 0.5 to 0.6 eV (69 to 87%, by the functional), mostly too negative, which is about as poor as guessing one value. Only 8 of those were measured from a clean face, and there rev-vdW-DF2 was off by 0.4 eV (56%). The tilts of 22 were off by 23° (109%), mostly too large. The thicknesses of 13 were off by 18%, and the densities of 18 by 19%, both mostly too small. The energies are unchecked. A second, harder search of 55 random layers found a packing over 0.1 eV lower for 3 of them, by up to 0.3 eV (16%). It moved their changes of work function, which depend strongly on the packing, by about 0.14 eV (12%) on average, and by up to 1.6 eV. Finer k-points moved 16 layers' energies by at most 0.02 eV (0.3% on average). The layer is a perfect crystal with at most three molecules in its cell, on a flat face. So small a cell can space the heads unevenly, which overstates a layer's crowding. A real layer has disordered chains, domains and pinholes, and may rebuild the face, as thiolates do on Cu, Ag and Au by binding adatoms. The search started from the stated form of the head, with acidic protons free to move, so another form may be lower. No barrier to forming the layer, or to its falling apart, was calculated. The energies leave out the entropy that a gas loses on binding, and any solvent, so they don't by themselves say which density forms. ", "face": {"name": "bare AlN(10-10)", "made": "The slab was cut from the bulk crystal, with 4 bilayers and a bare, relaxed back. The lowest 2 are held. It keeps the lattice constants of r²SCAN+rVV10, and was relaxed again in each layer's own cell."}, "molecule": {"formula": "C₈H₁₉N", "smiles": "NCCCCCCCC", "R": "octyl"}, "equation": "R–NH₂ → RNH₂*", "notation": "* marks what is on the face, and a negative energy is downhill from the clean face and the gas. A tilt is from the face's normal, and the thickness runs from the clean face's highest atom to each molecule's highest, both other than H, and is averaged over the cell's molecules. The change of work function is that of the vacuum level over the face, against that under the slab. It leaves out band bending.", "layers": [{"molecules_per_nm²": 4.32, "area_per_molecule_Å²": 23.2, "molecules_in_the_cell": 2, "k_points": "2×4", "energy_of_the_equation_per_molecule_eV": {"rev-vdW-DF2": -3.01, "r²SCAN+rVV10": -3.17, "optB88-vdW": -3.34, "BEEF-vdW": -2.7}, "energy_per_area_in_rev-vdW-DF2_eV_per_nm²": -13.0, "change_of_work_function_eV": {"rev-vdW-DF2": -0.3, "r²SCAN+rVV10": -0.22, "optB88-vdW": -0.28, "BEEF-vdW": -0.14}, "tilt_of_each_tail_degrees": [42, 36], "thickness_Å": 9.8, "gauche_bonds_within_the_cell's_tails": 0, "each_molecule's_bonds_to_the_face_Å": ["N–Al 1.84", "N–Al 1.82"], "packings_relaxed_with_the_potential": 240, "DFT's_other_packings_above_it_eV_per_molecule": [0.14], "doubts": ["Some of these results are doubtful; see the notes after them."], "notes_on_the_results": {"doubts": ["Protons moved as it relaxed. In each cell the molecules have given 2 to the face, where by the equation they give none. The values are of the relaxed structure."]}}, {"molecules_per_nm²": 3.24, "area_per_molecule_Å²": 30.9, "molecules_in_the_cell": 1, "k_points": "3×4", "energy_of_the_equation_per_molecule_eV": {"rev-vdW-DF2": -3.09, "r²SCAN+rVV10": -3.25, "optB88-vdW": -3.41, "BEEF-vdW": -2.78}, "energy_per_area_in_rev-vdW-DF2_eV_per_nm²": -10.0, "change_of_work_function_eV": {"rev-vdW-DF2": -0.36, "r²SCAN+rVV10": -0.29, "optB88-vdW": -0.34, "BEEF-vdW": -0.23}, "tilt_of_each_tail_degrees": [55], "thickness_Å": 7.7, "gauche_bonds_within_the_cell's_tails": 0, "each_molecule's_bonds_to_the_face_Å": ["N–Al 1.83"], "packings_relaxed_with_the_potential": 235, "DFT's_other_packings_above_it_eV_per_molecule": [0.03, 0.04], "doubts": ["Some of these results are doubtful; see the notes after them."], "notes_on_the_results": {"doubts": ["Protons moved as it relaxed. In each cell the molecules have given 1 to the face, where by the equation they give none. The values are of the relaxed structure."]}}, {"molecules_per_nm²": 2.59, "area_per_molecule_Å²": 38.6, "molecules_in_the_cell": 2, "k_points": "2×2", "energy_of_the_equation_per_molecule_eV": {"rev-vdW-DF2": -3.1, "r²SCAN+rVV10": -3.23, "optB88-vdW": -3.39, "BEEF-vdW": -2.8}, "energy_per_area_in_rev-vdW-DF2_eV_per_nm²": -8.0, "change_of_work_function_eV": {"rev-vdW-DF2": -0.95, "r²SCAN+rVV10": -0.91, "optB88-vdW": -0.94, "BEEF-vdW": -0.85}, "tilt_of_each_tail_degrees": [64, 64], "thickness_Å": 6.6, "gauche_bonds_within_the_cell's_tails": 0, "each_molecule's_bonds_to_the_face_Å": ["N–Al 2.04, N–Al 2.08", "N–Al 1.85"], "packings_relaxed_with_the_potential": 236, "DFT's_other_packings_above_it_eV_per_molecule": [0.19, 0.38], "doubts": ["Some of these results are doubtful; see the notes after them."], "notes_on_the_results": {"doubts": ["Protons moved as it relaxed. In each cell the molecules have given 2 to the face, where by the equation they give none. The values are of the relaxed structure."]}}], "between_the_densities": {"molecules_per_nm²_with_the_lowest_energy_per_molecule": {"rev-vdW-DF2": 2.59, "r²SCAN+rVV10": 3.24, "optB88-vdW": 3.24, "BEEF-vdW": 2.59}, "one_density_is_within_0.05_eV_of_the_lowest_in_every_method": true, "energy_of_each_added_molecule_eV": {"from 2.59 to 3.24 per nm²": {"rev-vdW-DF2": -3.0, "r²SCAN+rVV10": -3.3, "optB88-vdW": -3.5, "BEEF-vdW": -2.7}, "from 3.24 to 4.32 per nm²": {"rev-vdW-DF2": -2.8, "r²SCAN+rVV10": -3.0, "optB88-vdW": -3.1, "BEEF-vdW": -2.4}}, "note": "An added molecule's energy is a small difference between two layers, which magnifies their errors several times."}, "structure_of_one_layer": {"molecules_per_nm²": 4.32, "cell_Å": [[8.213, 4.386, 0.0], [-2.343, 4.386, 0.0], [0.0, 0.0, 42.0]], "atoms_Å": ["Al 4.04 2.31 1.20 held", "N 3.22 3.86 1.00 held", "Al 4.31 5.10 1.76 held", "N 3.42 6.78 1.84 held", "Al 5.47 2.94 3.68 held", "N 4.58 4.61 3.64 held", "Al 5.67 5.85 4.51 held", "N 4.78 7.53 4.53 held", "Al 6.84 3.67 6.34", "N 5.95 5.34 6.33", "Al -1.18 2.20 7.26", "N -2.07 3.88 7.24", "Al -2.36 4.41 9.03", "N -0.91 1.68 9.07", "Al 0.19 2.91 10.00", "N -0.69 4.60 9.88", "Al 6.78 3.77 1.20 held", "N 5.96 5.32 1.00 held", "Al -1.16 2.18 1.76 held", "N -2.06 3.85 1.84 held", "Al -0.01 0.02 3.68 held", "N -0.90 1.68 3.64 held", "Al 0.20 2.93 4.51 held", "N -0.70 4.60 4.53 held", "Al 1.36 0.74 6.34", "N 0.46 2.41 6.33", "Al 1.55 3.66 7.22", "N 0.66 5.34 7.24", "Al 0.43 5.88 9.07", "N 1.82 3.13 9.04", "Al 2.88 4.48 9.71", "N 2.05 6.05 9.91", "Al 1.31 0.85 1.20 held", "N 0.48 2.39 1.00 held", "Al 1.58 3.64 1.76 held", "N 0.68 5.31 1.84 held", "Al 2.73 1.48 3.68 held", "N 1.84 3.15 3.64 held", "Al 2.93 4.39 4.51 held", "N 2.04 6.07 4.53 held", "Al 4.11 2.20 6.35", "N 3.21 3.88 6.34", "Al 4.31 5.13 7.23", "N 3.42 6.81 7.24", "Al 3.10 7.29 9.07", "N 4.59 4.60 9.05", "Al 5.67 5.83 10.02", "N 4.79 7.51 9.89", "N 5.84 5.23 11.75", "C 4.94 4.34 12.49", "C 5.66 3.60 13.62", "C 4.79 2.59 14.37", "C 5.53 1.93 15.54", "C 4.71 0.86 16.25", "C 5.42 0.21 17.43", "C 4.58 -0.87 18.12", "C 5.30 -1.53 19.29", "H 6.32 5.86 12.39", "H 6.94 3.52 10.83", "H 4.52 3.58 11.79", "H 4.06 4.87 12.92", "H 6.54 3.08 13.18", "H 6.06 4.35 14.33", "H 4.44 1.81 13.66", "H 3.88 3.09 14.75", "H 6.48 1.49 15.17", "H 5.83 2.71 16.27", "H 3.75 1.29 16.59", "H 4.44 0.07 15.52", "H 5.70 0.98 18.17", "H 6.38 -0.24 17.09", "H 4.31 -1.64 17.37", "H 3.63 -0.42 18.46", "H 5.55 -0.79 20.07", "H 6.24 -2.01 18.97", "H 4.67 -2.31 19.76", "N -1.94 6.91 11.77", "C -1.62 7.86 12.83", "C -2.46 7.64 14.10", "C -2.10 6.34 14.82", "C -2.86 6.13 16.13", "C -2.43 4.86 16.86", "C -3.14 4.64 18.20", "C -2.70 3.35 18.90", "C -3.42 3.11 20.22", "H -0.83 4.94 10.85", "H -2.08 5.97 12.14", "H -1.78 8.89 12.46", "H -0.54 7.82 13.13", "H -2.30 8.49 14.79", "H -3.53 7.65 13.83", "H -1.01 6.35 15.03", "H -2.27 5.47 14.16", "H -2.72 7.00 16.78", "H -3.95 6.08 15.92", "H -2.59 3.98 16.21", "H -1.33 4.90 17.04", "H -4.23 4.61 18.03", "H -2.96 5.50 18.86", "H -1.61 3.39 19.07", "H -2.87 2.50 18.22", "H -4.51 3.05 20.07", "H -3.23 3.93 20.94", "H -3.10 2.17 20.70"]}, "run_times": ["rev-vdW-DF2 relaxation of a molecule in VASP, with the learned potential PET-MAD-S choosing the steps, 2 runs (28 atoms): 209 to 240 s each on 32 vCPUs (AMD EPYC, Intel Xeon).", "single points of a molecule in VASP, in rev-vdW-DF2, optB88-vdW, BEEF-vdW (28 atoms): 288 s on 32 vCPUs (AMD EPYC).", "single points of a molecule in VASP, in r²SCAN+rVV10 (28 atoms): 267 s on 32 vCPUs (AMD EPYC).", "search over packings with the learned potential PET-MAD-S and D3, 12 runs (68 to 136 atoms): 303 to 740 s each on 32 vCPUs (AMD EPYC, Intel Xeon).", "rev-vdW-DF2 relaxation in VASP, with the learned potential PET-MAD-S choosing the steps, 10 runs (60 to 136 atoms): 240 to 1,147 s each on 32 vCPUs (AMD EPYC, Intel Xeon).", "rev-vdW-DF2 relaxation in VASP, with the learned potential PET-MAD-S choosing the steps, 4 runs (32 to 48 atoms): 362 to 699 s each on 16 vCPUs (AMD EPYC).", "single points in VASP, in rev-vdW-DF2, optB88-vdW, BEEF-vdW, 4 runs (60 to 136 atoms): 278 to 966 s each on 32 vCPUs (AMD EPYC, Intel Xeon).", "single points in VASP, in r²SCAN+rVV10, 6 runs (32 to 136 atoms): 382 to 1,233 s each on 32 vCPUs (AMD EPYC, Intel Xeon).", "single points in VASP, in rev-vdW-DF2, with spin, 3 runs (60 to 136 atoms): 268 to 917 s each on 32 vCPUs (AMD EPYC, Intel Xeon).", "single points in VASP, in rev-vdW-DF2, optB88-vdW, BEEF-vdW, 2 runs (32 to 48 atoms): 623 to 674 s each on 16 vCPUs (AMD EPYC).", "search over packings with the learned potential PET-MAD-S and D3, 6 runs (42 to 60 atoms): 152 to 501 s each on 16 vCPUs (Intel Xeon)."]}